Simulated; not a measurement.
{"formula": "FrICl6", "space_group": "R-3m", "property": "effective masses", "method": {"name": "r²SCAN+rVV10 without spin–orbit coupling or phonons, as the bare bands' conductivity masses, averaged over each edge's carriers at 300 K", "program": "The DFT code and BoltzTraP2 26.3.1", "known_error": "In our tests against HSE06 with spin–orbit coupling, r²SCAN's mean masses were 8% off for the electrons of 12 semiconductors and 13% off for the holes of nine, which were mostly too light."}, "notes": ["A carrier's mass is the harmonic mean over directions.", "The distance to the next band is the least at one k-point, among the states within 0.1 eV of the edge.", "Spin–orbit coupling on its heavy atoms can change the masses markedly.", "Coordinates of k are in the reciprocal axes of the conventional cell.", "The remaining notes are on the crystal's structure and ground state.", "Nearly all the compounds of Fr from which the hull is built are copies of like elements' compounds, so a missing competing phase is likelier than usual.", "The gap of a halide in r²SCAN+rVV10 is typically 25 to 35% too narrow, by our tests.", "With spin–orbit coupling a gap in r²SCAN+rVV10 is usually too narrow, so it needn't be nearer the real one than the gap without."], "structure": {"cell": {"a": 9.896, "c": 8.994}, "sites": [["Fr", "3a", 0, 0, 0], ["I", "3b", 0, 0, 0.5], ["Cl", "18h", 0.1177, 0.8823, 0.663]], "relaxed_in": "r²SCAN+rVV10", "starting_structure": "a guess, made by putting other elements into another crystal's structure, with its cell estimated from like compounds, by learned potentials and a fit to DFT's volumes"}, "values": {"electron_mass_mₑ": 1.2, "electron_masses_by_direction_mₑ": {"in the ab plane": 1.6, "along c": 0.78}, "electron_density_of_states_mass_mₑ": 5.0, "effective_density_of_conduction_states_at_300_K_per_cm3": 2.8e+20, "conduction_bottom_at": "zone-boundary point k = (0.5, 0, 0.5)", "distance_to_the_next_conduction_band_eV": 0.0, "hole_mass_mₑ": 1.4, "hole_masses_by_direction_mₑ": {"in the ab plane": 2.0, "along c": 0.89}, "hole_density_of_states_mass_mₑ": 2.3, "effective_density_of_valence_states_at_300_K_per_cm3": 8.5e+19, "valence_top_at": "near k = (0, 0, 0.81)", "distance_to_the_next_valence_band_eV": 0.23}, "ground_state": {"method": "r²SCAN+rVV10", "program": "dft", "energy_above_hull_meV_per_atom": 13, "magnetic_order": "none"}, "run_times": {"this_property": ["r²SCAN+rVV10 single point with band energies, 3 runs (8 atoms, 54 k-points): from 9 s (bands at 1 k-point) to 13 s (bands at 30 k-points) on 4 vCPUs (AMD EPYC), summing to 35 s.", "r²SCAN+rVV10 single point with band energies, 4 runs (8 atoms, 54 k-points): from 10 s (bands at 219 k-points) to 28 s (bands at 268 k-points) on 16 vCPUs, summing to 77 s.", "BoltzTraP2, band interpolation and Boltzmann transport (8 atoms, 5 bands, 523 irreducible k-points): 17 s on 4 vCPUs (Intel Xeon).", "Together these used 24 vCPU-minutes."]}}